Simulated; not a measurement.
{"material": "amorphous Si₈₅Ti₉Y₆ oxide", "family": "silicate, aluminate and oxynitride glasses", "design": {"Al": 0, "Mg": 0, "Sr": 0, "La": 0, "Y": 6, "Sc": 0, "Ta": 0, "Ti": 9, "nitrogen": 0}, "nominal_atomic_percent": {"Si": 28.62, "Ti": 3.03, "Y": 2.02, "O": 66.33}, "method": "One small cell of this glass, which a learned potential quenched from the melt. r²SCAN in the DFT code relaxed the atoms without spin, in a cell whose volume the potential had set, and HSE06 was run on the result. A gap lies between a cell's highest filled and lowest empty levels at Γ, so tail and defect states count. The formation energy is from the elements' crystals and O₂ and N₂ molecules, with no correction. The quench is many orders of magnitude faster than any real melt's, and the glass has no hydrogen or pores, so a deposited film may be denser or lighter. This composition may crystallise or unmix when it is really melted.", "check_against_measurements": "None of these values has been checked against measurements.", "atoms_in_the_cell": {"O": 53, "Si": 23, "Ti": 2, "Y": 2}, "shows_crystalline_order": false, "formation_energy_ev_per_atom": -3.013, "r2scan_gap_ev": 3.728, "hse06_gap_ev": 5.075, "relaxation": {"converged": true, "steps": 7, "energy_change_ev": -0.081, "largest_force_left_ev_per_angstrom": 0.039}, "structure_from_the_learned_potential": {"cubic_cell_side_angstrom": 10.726, "positions_angstrom": {"O": [[2.09, 8.682, 3.735], [9.522, 4.033, 1.407], [2.155, 5.164, 7.572], [1.349, 0.378, 9.309], [10.343, 7.379, 2.912], [7.399, 8.742, 8.608], [3.897, 4.78, 1.143], [9.767, 9.653, 7.886], [2.39, 6.851, 1.773], [0.802, 7.1, 8.878], [1.886, 2.735, 3.525], [8.145, 0.726, 3.308], [1.146, 9.042, 1.281], [4.267, 0.224, 0.28], [5.841, 5.348, 8.482], [7.889, 1.169, 0.652], [4.357, 2.56, 4.495], [3.297, 2.871, 6.883], [5.442, 2.59, 10.58], [7.097, 4.986, 1.107], [8.54, 5.625, 3.267], [3.872, 8.956, 1.875], [7.717, 2.221, 8.278], [5.516, 8.701, 10.533], [6.25, 0.203, 9.333], [3.045, 0.371, 3.967], [6.269, 10.183, 1.885], [10.055, 2.478, 4.009], [2.847, 7.716, 7.642], [8.234, 8.271, 6.199], [3.011, 6.186, 9.927], [5.107, 6.942, 6.488], [0.25, 2.5, 10.657], [7.556, 10.713, 6.808], [1.164, 2.846, 8.333], [1.252, 4.812, 0.699], [2.864, 2.336, 10.286], [10.111, 4.906, 9.701], [5.667, 1.822, 6.687], [7.654, 3.227, 3.085], [9.859, 6.398, 5.424], [0.943, 3.554, 5.848], [3.915, 9.083, 5.552], [5.28, 4.384, 6.064], [1.569, 10.083, 5.993], [7.437, 5.741, 6.325], [0.365, 4.91, 3.695], [4.879, 9.169, 7.983], [9.698, 7.358, 10.658], [9.192, 6.606, 8.009], [8.001, 2.224, 5.552], [8.87, 9.611, 1.589], [3.901, 2.02, 2.032]], "Si": [[8.463, 2.162, 4.0], [0.624, 3.411, 4.265], [6.004, 9.34, 9.109], [7.788, 0.07, 1.871], [8.681, 6.737, 6.48], [4.672, 2.908, 6.024], [2.611, 9.781, 4.826], [2.374, 8.412, 2.172], [4.24, 8.224, 6.859], [8.289, 9.392, 7.376], [10.634, 4.042, 0.264], [10.05, 6.478, 9.344], [2.622, 5.63, 0.768], [4.989, 9.696, 1.008], [5.932, 5.592, 6.91], [2.254, 6.452, 8.509], [1.408, 1.926, 9.649], [4.08, 1.816, 0.458], [9.981, 6.088, 3.834], [7.265, 1.57, 6.828], [8.156, 4.487, 2.177], [1.887, 3.601, 7.136], [3.274, 1.904, 3.507]], "Ti": [[6.986, 1.691, 9.887], [10.162, 8.372, 1.409]], "Y": [[1.089, 9.536, 7.966], [5.499, 4.935, 10.533]]}}, "structure_relaxed_by_dft": {"cubic_cell_side_angstrom": 10.726, "positions_angstrom": {"O": [[2.074, 8.699, 3.733], [9.575, 3.982, 1.428], [2.198, 5.154, 7.601], [1.401, 0.367, 9.323], [10.329, 7.369, 2.885], [7.367, 8.716, 8.623], [3.924, 4.812, 1.161], [9.727, 9.665, 7.972], [2.39, 6.86, 1.795], [0.808, 7.101, 8.851], [1.894, 2.763, 3.549], [8.185, 0.699, 3.314], [1.128, 9.043, 1.279], [4.251, 0.235, 0.262], [5.778, 5.364, 8.458], [7.922, 1.163, 0.655], [4.399, 2.545, 4.472], [3.308, 2.889, 6.835], [5.438, 2.582, 10.579], [7.167, 4.867, 1.018], [8.533, 5.597, 3.218], [3.856, 8.987, 1.871], [7.715, 2.2, 8.309], [5.493, 8.717, 10.541], [6.258, 0.194, 9.361], [3.005, 0.388, 3.992], [6.267, 10.212, 1.874], [10.065, 2.492, 4.042], [2.856, 7.721, 7.656], [8.245, 8.282, 6.227], [3.004, 6.192, 9.949], [5.126, 6.984, 6.477], [0.26, 2.487, 10.619], [7.523, 10.702, 6.851], [1.19, 2.818, 8.3], [1.27, 4.795, 0.731], [2.86, 2.369, 10.28], [10.138, 4.901, 9.709], [5.678, 1.863, 6.696], [7.68, 3.19, 3.078], [9.816, 6.406, 5.389], [0.941, 3.613, 5.851], [3.88, 9.106, 5.564], [5.28, 4.418, 6.01], [1.508, 10.065, 5.989], [7.424, 5.747, 6.331], [0.363, 4.927, 3.683], [4.861, 9.205, 7.984], [9.714, 7.354, 10.64], [9.191, 6.601, 8.007], [8.005, 2.189, 5.555], [8.852, 9.59, 1.577], [3.869, 2.009, 2.031]], "Si": [[8.485, 2.141, 4.009], [0.627, 3.44, 4.275], [5.983, 9.333, 9.119], [7.804, 0.062, 1.874], [8.667, 6.741, 6.476], [4.688, 2.933, 6.001], [2.57, 9.792, 4.84], [2.363, 8.422, 2.174], [4.231, 8.238, 6.857], [8.277, 9.386, 7.415], [10.663, 4.023, 0.263], [10.07, 6.47, 9.332], [2.633, 5.632, 0.788], [4.979, 9.726, 1.011], [5.91, 5.612, 6.891], [2.272, 6.452, 8.523], [1.425, 1.916, 9.627], [4.066, 1.827, 0.456], [9.956, 6.079, 3.806], [7.264, 1.565, 6.848], [8.184, 4.425, 2.148], [1.906, 3.616, 7.128], [3.268, 1.912, 3.521]], "Ti": [[6.987, 1.672, 9.914], [10.157, 8.36, 1.394]], "Y": [[1.055, 9.532, 7.976], [5.506, 4.923, 10.519]]}}, "run_times": ["a learned potential's quench at 7 K/ps in LAMMPS, 4 melts to a run, 4 runs (398 to 401 atoms): 2,760 to 3,850 s each on 4 vCPUs (AMD EPYC).", "a learned potential's quench of 6 small cells in LAMMPS (80 atoms): 208 s on 4 vCPUs (AMD EPYC).", "r²SCAN relaxation, 6 runs (80 atoms): 38 to 82 s each on 16 vCPUs (Intel Xeon).", "r²SCAN single point, 6 runs (80 atoms): 7 to 19 s each on 16 vCPUs (Intel Xeon).", "HSE06 single point, 6 runs (80 atoms): 26 to 33 s each on 16 vCPUs (Intel Xeon)."]}